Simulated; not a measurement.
{"series": "Ordered monolayers: R = 1H,1H,2H,2H-perfluorohexyl; bare GaN(10-10); 2.43 molecules per nm²", "what_changes": "the head", "about": "These values are gathered from the members' own records, and the series may have further members that aren't given here. A pair of members is compared in the methods that have both. The methods disagree on it if two put it in opposite orders, each by more than any stated margin, and it's otherwise too close to tell if one is within that margin. Signs are counted likewise. A percentage is null where the mean size is within the margin. Agreement between methods doesn't show that they're right.", "quantities": [{"quantity": "the energy of the equation, per molecule, in eV", "methods_and_checks": ["Plane-wave PAW DFT in VASP 6.6.1, at 0 K with no vibrations. rev-vdW-DF2 relaxed the structures, and r²SCAN+rVV10, optB88-vdW and BEEF-vdW are single points on those. These calculations missed our marks against measured monolayers, as their changes of work function are off by 69 to 87%, mostly too negative, and their energies are unchecked. A second, harder search of 55 random layers found a packing over 0.1 eV lower for 3 of them, by up to 0.3 eV (16%). It moved their changes of work function, which depend strongly on the packing, by about 0.14 eV (12%) on average, and by up to 1.6 eV."], "members": [{"member": "R–COOH → RCOO* + H*", "rev-vdW-DF2": -3.87, "r²SCAN+rVV10": -4.29, "optB88-vdW": -4.25, "BEEF-vdW": -3.67}, {"member": "R–PO(OH)₂ → RPO₃H* + H*", "note": "Protons moved as it relaxed. In each cell the molecules have given 4 to the face, where by the equation they give 2. The values are of the relaxed structure.", "rev-vdW-DF2": -5.46, "r²SCAN+rVV10": -5.97, "optB88-vdW": -5.88, "BEEF-vdW": -5.18}, {"member": "R–SH → RS* + H*", "rev-vdW-DF2": -3.11, "r²SCAN+rVV10": -3.38, "optB88-vdW": -3.42, "BEEF-vdW": -2.92}], "agreement": {"margin": 0.1, "all methods": {"on_each_member's_sign": {"agree": 3, "disagree": 0}, "on_each_pair's_order": {"agree": 3, "disagree": 0}}, "r²SCAN+rVV10 against rev-vdW-DF2": {"on_each_member's_sign": {"agree": 3, "disagree": 0}, "on_each_pair's_order": {"agree": 3, "disagree": 0}, "mean_difference": -0.4, "mean_absolute_difference_as_percent_of_the_mean_size": 9.6, "mean_absolute_difference_in_changes_between_members_as_percent_of_their_mean_size": 10.2}, "optB88-vdW against rev-vdW-DF2": {"on_each_member's_sign": {"agree": 3, "disagree": 0}, "on_each_pair's_order": {"agree": 3, "disagree": 0}, "mean_difference": -0.37, "mean_absolute_difference_as_percent_of_the_mean_size": 8.9, "mean_absolute_difference_in_changes_between_members_as_percent_of_their_mean_size": 4.7}, "BEEF-vdW against rev-vdW-DF2": {"on_each_member's_sign": {"agree": 3, "disagree": 0}, "on_each_pair's_order": {"agree": 3, "disagree": 0}, "mean_difference": 0.223, "mean_absolute_difference_as_percent_of_the_mean_size": 5.4, "mean_absolute_difference_in_changes_between_members_as_percent_of_their_mean_size": 3.8}}}, {"quantity": "the change of work function, in eV", "methods_and_checks": ["Plane-wave PAW DFT in VASP 6.6.1, at 0 K with no vibrations. rev-vdW-DF2 relaxed the structures, and r²SCAN+rVV10, optB88-vdW and BEEF-vdW are single points on those. These calculations missed our marks against measured monolayers, as their changes of work function are off by 69 to 87%, mostly too negative, and their energies are unchecked. A second, harder search of 55 random layers found a packing over 0.1 eV lower for 3 of them, by up to 0.3 eV (16%). It moved their changes of work function, which depend strongly on the packing, by about 0.14 eV (12%) on average, and by up to 1.6 eV."], "members": [{"member": "R–COOH → RCOO* + H*", "rev-vdW-DF2": -0.1, "r²SCAN+rVV10": -0.06, "optB88-vdW": -0.09, "BEEF-vdW": -0.01}, {"member": "R–PO(OH)₂ → RPO₃H* + H*", "note": "Protons moved as it relaxed. In each cell the molecules have given 4 to the face, where by the equation they give 2. The values are of the relaxed structure.", "rev-vdW-DF2": 1.14, "r²SCAN+rVV10": 1.26, "optB88-vdW": 1.16, "BEEF-vdW": 1.3}, {"member": "R–SH → RS* + H*", "rev-vdW-DF2": -0.05, "r²SCAN+rVV10": 0.0, "optB88-vdW": -0.04, "BEEF-vdW": 0.05}], "agreement": {"margin": 0.3, "all methods": {"on_each_member's_sign": {"agree": 1, "disagree": 0, "too_close_to_tell": 2}, "on_each_pair's_order": {"agree": 2, "disagree": 0, "too_close_to_tell": 1}}, "r²SCAN+rVV10 against rev-vdW-DF2": {"on_each_member's_sign": {"agree": 1, "disagree": 0, "too_close_to_tell": 2}, "on_each_pair's_order": {"agree": 2, "disagree": 0, "too_close_to_tell": 1}, "mean_difference": 0.07, "mean_absolute_difference_as_percent_of_the_mean_size": 16.3, "mean_absolute_difference_in_changes_between_members_as_percent_of_their_mean_size": 6.5}, "optB88-vdW against rev-vdW-DF2": {"on_each_member's_sign": {"agree": 1, "disagree": 0, "too_close_to_tell": 2}, "on_each_pair's_order": {"agree": 2, "disagree": 0, "too_close_to_tell": 1}, "mean_difference": 0.0133, "mean_absolute_difference_as_percent_of_the_mean_size": 3.1, "mean_absolute_difference_in_changes_between_members_as_percent_of_their_mean_size": 0.8}, "BEEF-vdW against rev-vdW-DF2": {"on_each_member's_sign": {"agree": 1, "disagree": 0, "too_close_to_tell": 2}, "on_each_pair's_order": {"agree": 2, "disagree": 0, "too_close_to_tell": 1}, "mean_difference": 0.117, "mean_absolute_difference_as_percent_of_the_mean_size": 27.1, "mean_absolute_difference_in_changes_between_members_as_percent_of_their_mean_size": 5.6}}}]}